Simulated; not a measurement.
{"material": "F-43m AlSb(110) on P-3m1 HfS₂(0001)", "family": "junctions of semiconductors and insulators", "design": {"substrate": "HfS2", "film": "AlSb", "fit": 1}, "method": "One abrupt interface between two stoichiometric slabs in vacuum, at 0 K, with the film strained to the substrate. Indices are on the axes of each space group's standard setting. Each crystal was relaxed beforehand in r²SCAN+rVV10 in VASP. The learned potential PET-MAD ranked its faces and endings, and with D3 chose the arrangement, and but for magnetic metals and some other magnets set the film's thinning and inner displacements and each slab's far face, which DFT holds as they are. r²SCAN+rVV10 in our DFT code (PAW, 480 eV, dipole correction) relaxed up to 6 Å on each side of the interface, and the same atoms of each slab alone, for up to three pairs of endings. The values are those of the pair with the highest work of separation less the cost of its two cuts, which is the potential's less what the bare slabs gain in DFT. Band edges are those of the unstrained bulk crystals in HSE06, plus any spin–orbit shift from r²SCAN in VASP, lined up by the atoms' potentials in each slab's middle, and followed to the interface along any field there.", "check_against_measurements": {"summary": "The valence offsets were compared with published measurements on 103 pairs, whatever face was measured, and the conduction offsets on 40, many of them derived from measured gaps. They were 0.91 and 0.93 eV off (root mean square). Half of the valence offsets were within 0.38 eV, but 19 missed by over 1 eV, and the worst by 3.9 eV. Sorted afterwards, those with a face that is said to be made neutral by a partly filled plane, or with a warning of a field, did no better than predicting no change, and those with a gap of over 6 eV were about 1.2 eV off. The work and the dipole are unchecked. About a fifth of the library was added after this comparison: most of its magnets, ordered alloys and semimetals, every crystal of over 24 atoms, and those with Pr, Nd or a noble gas.", "properties": {"valence offset": {"bar": "missed, with a mean error in a change of 0.92 eV, against a bar of 0.35 and 1.76 for predicting no change", "least_change_taken_as_resolved": "0.95 eV"}, "conduction offset": {"bar": "missed, with a mean error in a change of 0.70 eV, against a bar of 0.35 and 1.42 for predicting no change", "least_change_taken_as_resolved": "0.95 eV"}}}, "known_limit": "Our DFT code often warns that a k-mesh, which is shifted off Γ, lacks the crystal's symmetry. For 107 bulk crystals with that warning, the HSE06 gaps were within 0.1 eV of VASP's. Its effect on the slabs is untested.", "warnings": ["Nothing tests how far the two crystals would react in time, or whether this interface could be grown. Other faces, endings or oxygen contents can give very different values."], "substrate": {"formula": "HfS2", "space_group": "P-3m1", "lattice_lengths_A": [3.63, 3.63, 5.885], "face": "(0001)", "cells_in_the_ending": 1, "outer_planes_before_relaxing": "S, Hf at 1.4 Å, S at 2.9 Å", "on_the_relaxed_bare_face": "each element's outermost atom lies at a depth of 0.0 Å for S and 1.4 Å for Hf", "hse06_gap_eV": 1.85, "r2scan_rvv10_gap_without_spin_orbit_coupling_eV": 1.33, "spin_orbit_coupling_included": true, "bare_ionisation_energy_eV": 6.81, "bare_electron_affinity_eV": 4.96}, "film": {"formula": "AlSb", "space_group": "F-43m", "lattice_lengths_A": [6.165, 6.165, 6.165], "face": "(110)", "cells_in_the_ending": 1, "outer_planes_before_relaxing": "AlSb, AlSb at 2.2 Å", "on_the_relaxed_bare_face": "each element's outermost atom lies at a depth of 0.0 Å for Sb and 0.8 Å for Al", "note": "The lattice lengths are the unstrained crystal's, and the bare levels the strained film's.", "hse06_gap_eV": 1.55, "r2scan_rvv10_gap_without_spin_orbit_coupling_eV": 1.45, "spin_orbit_coupling_included": true, "bare_ionisation_energy_eV": 5.1, "bare_electron_affinity_eV": 3.55}, "fit": "5 cells of AlSb(110) on 12 of HfS₂(0001), with [1-1-1] along [11-20], in 136.9 Å² and 254 atoms; the film is strained by +2.0% and −0.1% in the plane and −0.5% along its normal", "values": {"valence_offset_eV": 1.47, "conduction_offset_eV": 1.18, "work_of_separation_J_per_m2": 0.2, "shortest_distance_across_A": 3.46, "interface_dipole_eV": -0.24, "alignment": "staggered (type II), with the lower conduction edge in HfS₂ and the higher valence edge in AlSb"}, "standard_errors": {}, "definitions": {"valence_offset_eV": "The film's valence edge less the substrate's.", "conduction_offset_eV": "The film's conduction edge less the substrate's.", "work_of_separation_J_per_m2": "The energy to part the interface into two relaxed slabs, with the film still strained.", "shortest_distance_across_A": "The shortest distance between an atom of the substrate and one of the film.", "interface_dipole_eV": "How far joining raises the film's levels against the substrate's, from where a common vacuum level puts them."}, "search": ["the learned potential PET-MAD, with D3's dispersion, relaxed 32 placings, and has a work of separation of 0.20 J/m² for this one", "HfS₂ ends, before relaxing and in one cell of its face, in S, Hf at 1.4 Å, S at 2.9 Å", "AlSb ends, before relaxing and in one cell of its face, in AlSb, AlSb at 2.2 Å"], "other_endings": [], "bonding": "shortest distance across 3.46 Å (Sb–S, the film's atom first); contacts within 1.17 times their covalent radii and 0.7 Å of both atoms' shortest: none", "structure": {"cell_A": [[-10.889, 0.0, 0.0], [3.63, -12.574, 0.0], [0.0, 0.0, 60.48]], "symbols": "S Hf S S Hf S S Hf S S Hf S S Hf S S Hf S S Hf S S Hf S S Hf S S Hf S S Hf S S Hf S S Hf S S Hf S S Hf S S Hf S S Hf S S Hf S S Hf S S Hf S S Hf S S Hf S S Hf S S Hf S S Hf S S Hf S S Hf S S Hf S S Hf S S Hf S S Hf S S Hf S S Hf S S Hf S S Hf S S Hf S S Hf S S Hf S S Hf S S Hf S S Hf S S Hf S S Hf S S Hf S S Hf S S Hf S S Hf S S Hf S Al Sb Al Sb Al Sb Al Sb Al Sb Al Sb Al Sb Al Sb Al Sb Al Sb Al Sb Al Sb Al Sb Al Sb Al Sb Al Sb Al Sb Al Sb Al Sb Al Sb Al Sb Al Sb Al Sb Al Sb Al Sb Al Sb Al Sb Al Sb Al Sb Al Sb Al Sb Al Sb Al Sb Al Sb Al Sb Al Sb Al Sb Al Sb Al Sb Al Sb Al Sb Al Sb Al Sb Al Sb Al Sb Al Sb Al Sb Al Sb Al Sb Al Sb Al Sb Al Sb Al Sb Al Sb Al Sb", "substrate_atoms": 144, "positions_from_the_learned_potential_A": [[-3.63, -8.39, 7.28], [-5.45, -9.44, 8.71], [-5.45, -7.34, 10.15], [-3.63, -8.38, 13.16], [-5.44, -9.43, 14.6], [-5.44, -7.33, 16.03], [-3.63, -8.38, 19.05], [-5.44, -9.43, 20.48], [-5.44, -7.33, 21.92], [-3.66, -8.37, 24.93], [-5.46, -9.42, 26.39], [-5.46, -7.31, 27.82], [-5.45, -5.25, 7.28], [-7.27, -6.3, 8.71], [-7.26, -4.2, 10.15], [-5.44, -5.24, 13.16], [-7.26, -6.29, 14.6], [-7.26, -4.19, 16.03], [-5.44, -5.24, 19.05], [-7.26, -6.29, 20.48], [-7.26, -4.19, 21.92], [-5.46, -5.23, 24.92], [-7.28, -6.27, 26.35], [-7.27, -4.18, 27.81], [-7.26, -2.1, 7.28], [-9.08, -3.16, 8.71], [-9.08, -1.06, 10.15], [-7.26, -2.1, 13.16], [-9.07, -3.14, 14.6], [-9.07, -1.05, 16.03], [-7.26, -2.1, 19.05], [-9.07, -3.14, 20.48], [-9.07, -1.05, 21.92], [-7.28, -2.08, 24.93], [-9.09, -3.14, 26.36], [-9.1, -1.04, 27.79], [-0.0, -8.39, 7.28], [-1.82, -9.44, 8.71], [-1.82, -7.34, 10.15], [0.0, -8.38, 13.16], [-1.81, -9.43, 14.6], [-1.81, -7.33, 16.03], [0.0, -8.38, 19.05], [-1.81, -9.43, 20.48], [-1.81, -7.33, 21.92], [-0.02, -8.37, 24.9], [-1.84, -9.42, 26.32], [-1.83, -7.33, 27.79], [-1.82, -5.25, 7.28], [-3.64, -6.3, 8.71], [-3.63, -4.2, 10.15], [-1.81, -5.24, 13.16], [-3.63, -6.29, 14.6], [-3.63, -4.19, 16.03], [-1.81, -5.24, 19.05], [-3.63, -6.29, 20.48], [-3.63, -4.19, 21.92], [-1.83, -5.24, 24.89], [-3.64, -6.28, 26.35], [-3.62, -4.16, 27.75], [-3.63, -2.1, 7.28], [-5.45, -3.16, 8.71], [-5.45, -1.06, 10.15], [-3.63, -2.1, 13.16], [-5.44, -3.14, 14.6], [-5.44, -1.05, 16.03], [-3.63, -2.1, 19.05], [-5.44, -3.14, 20.48], [-5.44, -1.05, 21.92], [-3.66, -2.09, 24.89], [-5.46, -3.13, 26.35], [-5.45, -1.03, 27.8], [-1.82, -11.53, 7.28], [-7.27, -0.01, 8.71], [-3.63, -10.49, 10.15], [-1.81, -11.53, 13.16], [-7.26, -0.0, 14.6], [-3.63, -10.48, 16.03], [-1.81, -11.53, 19.05], [-7.26, -0.0, 20.48], [-3.63, -10.48, 21.92], [-1.85, -11.52, 24.9], [-3.65, -12.56, 26.35], [-3.63, -10.47, 27.8], [-7.26, -8.39, 7.28], [1.81, -9.44, 8.71], [1.81, -7.34, 10.15], [-7.26, -8.38, 13.16], [1.81, -9.43, 14.6], [1.81, -7.33, 16.03], [-7.26, -8.38, 19.05], [1.81, -9.43, 20.48], [1.81, -7.33, 21.92], [-7.25, -8.37, 24.93], [1.8, -9.42, 26.32], [1.78, -7.33, 27.75], [-9.08, -5.25, 7.28], [-0.01, -6.3, 8.71], [-0.0, -4.2, 10.15], [-9.07, -5.24, 13.16], [0.0, -6.29, 14.6], [0.0, -4.19, 16.03], [-9.07, -5.24, 19.05], [0.0, -6.29, 20.48], [0.0, -4.19, 21.92], [-9.08, -5.22, 24.92], [-0.02, -6.28, 26.33], [-0.04, -4.18, 27.78], [-0.0, -2.1, 7.28], [-1.82, -3.16, 8.71], [-1.82, -1.06, 10.15], [0.0, -2.1, 13.16], [-1.81, -3.14, 14.6], [-1.81, -1.05, 16.03], [0.0, -2.1, 19.05], [-1.81, -3.14, 20.48], [-1.81, -1.05, 21.92], [0.0, -2.08, 24.9], [-1.83, -3.13, 26.29], [-1.84, -1.04, 27.74], [1.81, -11.53, 7.28], [-3.64, -0.01, 8.71], [-0.0, -10.49, 10.15], [1.81, -11.53, 13.16], [-3.63, -0.0, 14.6], [0.0, -10.48, 16.03], [1.81, -11.53, 19.05], [-3.63, -0.0, 20.48], [0.0, -10.48, 21.92], [1.81, -11.52, 24.89], [-0.01, -12.56, 26.31], [-0.01, -10.47, 27.75], [-5.45, -11.53, 7.28], [-0.01, -0.01, 8.71], [-7.26, -10.49, 10.15], [-5.44, -11.53, 13.16], [0.0, 0.0, 14.6], [-7.26, -10.48, 16.03], [-5.44, -11.53, 19.05], [0.0, 0.0, 20.48], [-7.26, -10.48, 21.92], [-5.46, -11.5, 24.93], [3.61, -12.56, 26.34], [-7.29, -10.47, 27.81], [-5.74, -6.88, 52.42], [-8.27, -7.12, 53.2], [-9.09, -6.04, 50.89], [-8.16, -3.53, 50.78], [-5.49, -7.26, 48.62], [-8.19, -7.26, 48.66], [-9.1, -6.01, 46.47], [-8.17, -3.5, 46.47], [-5.47, -7.27, 44.3], [-8.17, -7.27, 44.3], [-9.1, -6.01, 42.13], [-8.17, -3.5, 42.13], [-5.47, -7.27, 39.96], [-8.17, -7.27, 39.96], [-9.1, -6.01, 37.79], [-8.17, -3.5, 37.79], [-5.47, -7.26, 35.64], [-8.18, -7.26, 35.62], [-9.07, -6.04, 33.38], [-8.14, -3.53, 33.5], [-5.71, -6.89, 31.83], [-8.24, -7.12, 31.09], [-9.37, -1.85, 52.42], [-1.01, -2.09, 53.2], [-1.83, -1.01, 50.89], [2.73, -11.07, 50.78], [-9.12, -2.23, 48.62], [-0.93, -2.23, 48.66], [-1.84, -0.98, 46.47], [2.72, -11.05, 46.47], [-9.1, -2.24, 44.3], [-0.91, -2.24, 44.3], [-1.84, -0.98, 42.13], [2.72, -11.05, 42.13], [-9.1, -2.24, 39.96], [-0.91, -2.24, 39.96], [-1.84, -0.98, 37.79], [2.72, -11.05, 37.79], [-9.11, -2.23, 35.63], [-0.93, -2.22, 35.61], [-1.81, -1.02, 33.35], [2.74, -11.07, 33.48], [-9.35, -1.85, 31.85], [-0.98, -2.13, 31.06], [1.52, -9.4, 52.42], [-1.01, -9.63, 53.2], [-1.83, -8.56, 50.89], [-0.9, -6.04, 50.78], [1.77, -9.78, 48.62], [-0.93, -9.78, 48.66], [-1.84, -8.53, 46.47], [-0.91, -6.02, 46.47], [1.79, -9.79, 44.3], [-0.91, -9.79, 44.3], [-1.84, -8.53, 42.13], [-0.91, -6.02, 42.13], [1.79, -9.79, 39.96], [-0.91, -9.79, 39.96], [-1.84, -8.53, 37.79], [-0.91, -6.02, 37.79], [1.78, -9.78, 35.63], [-0.92, -9.78, 35.62], [-1.81, -8.57, 33.37], [-0.89, -6.05, 33.5], [1.52, -9.4, 31.84], [-1.01, -9.62, 31.05], [-2.11, -4.37, 52.42], [-4.64, -4.61, 53.2], [-5.46, -3.53, 50.89], [-4.53, -1.01, 50.78], [-1.86, -4.75, 48.62], [-4.56, -4.75, 48.66], [-5.47, -3.5, 46.47], [-4.54, -0.99, 46.47], [-1.84, -4.76, 44.3], [-4.54, -4.76, 44.3], [-5.47, -3.5, 42.13], [-4.54, -0.99, 42.13], [-1.84, -4.76, 39.96], [-4.54, -4.76, 39.96], [-5.47, -3.5, 37.79], [-4.54, -0.99, 37.79], [-1.85, -4.74, 35.63], [-4.55, -4.74, 35.62], [-5.44, -3.53, 33.37], [-4.52, -1.0, 33.47], [-2.1, -4.39, 31.84], [-4.63, -4.61, 31.06], [-2.11, -11.91, 52.42], [-4.64, -12.15, 53.2], [-5.46, -11.07, 50.89], [-4.53, -8.56, 50.78], [-1.86, -12.29, 48.62], [-4.56, -12.29, 48.66], [-5.47, -11.04, 46.47], [-4.54, -8.53, 46.47], [-1.84, -12.3, 44.3], [-4.54, -12.3, 44.3], [-5.47, -11.04, 42.13], [-4.54, -8.53, 42.13], [-1.84, -12.3, 39.96], [-4.54, -12.3, 39.96], [-5.47, -11.04, 37.79], [-4.54, -8.53, 37.79], [-1.84, -12.29, 35.63], [-4.55, -12.29, 35.61], [-5.44, -11.08, 33.37], [-4.51, -8.56, 33.5], [-2.11, -11.9, 31.81], [-4.64, -12.14, 31.05]], "relaxed_positions_A": [[-3.63, -8.39, 7.28], [-5.45, -9.44, 8.71], [-5.45, -7.34, 10.15], [-3.63, -8.38, 13.16], [-5.44, -9.43, 14.6], [-5.44, -7.33, 16.03], [-3.63, -8.38, 19.05], [-5.44, -9.43, 20.48], [-5.44, -7.33, 21.92], [-3.66, -8.37, 24.92], [-5.46, -9.42, 26.39], [-5.46, -7.32, 27.82], [-5.45, -5.25, 7.28], [-7.27, -6.3, 8.71], [-7.26, -4.2, 10.15], [-5.44, -5.24, 13.16], [-7.26, -6.29, 14.6], [-7.26, -4.19, 16.03], [-5.44, -5.24, 19.05], [-7.26, -6.29, 20.48], [-7.26, -4.19, 21.92], [-5.46, -5.23, 24.92], [-7.28, -6.28, 26.35], [-7.27, -4.18, 27.81], [-7.26, -2.1, 7.28], [-9.08, -3.16, 8.71], [-9.08, -1.06, 10.15], [-7.26, -2.1, 13.16], [-9.07, -3.14, 14.6], [-9.07, -1.05, 16.03], [-7.26, -2.1, 19.05], [-9.07, -3.14, 20.48], [-9.07, -1.05, 21.92], [-7.27, -2.09, 24.92], [-9.09, -3.14, 26.36], [-9.1, -1.04, 27.79], [-0.0, -8.39, 7.28], [-1.82, -9.44, 8.71], [-1.82, -7.34, 10.15], [0.0, -8.38, 13.16], [-1.81, -9.43, 14.6], [-1.81, -7.33, 16.03], [0.0, -8.38, 19.05], [-1.81, -9.43, 20.48], [-1.81, -7.33, 21.92], [-0.03, -8.38, 24.89], [-1.83, -9.42, 26.33], [-1.82, -7.32, 27.79], [-1.82, -5.25, 7.28], [-3.64, -6.3, 8.71], [-3.63, -4.2, 10.15], [-1.81, -5.24, 13.16], [-3.63, -6.29, 14.6], [-3.63, -4.19, 16.03], [-1.81, -5.24, 19.05], [-3.63, -6.29, 20.48], [-3.63, -4.19, 21.92], [-1.83, -5.24, 24.89], [-3.64, -6.27, 26.35], [-3.62, -4.17, 27.76], [-3.63, -2.1, 7.28], [-5.45, -3.16, 8.71], [-5.45, -1.06, 10.15], [-3.63, -2.1, 13.16], [-5.44, -3.14, 14.6], [-5.44, -1.05, 16.03], [-3.63, -2.1, 19.05], [-5.44, -3.14, 20.48], [-5.44, -1.05, 21.92], [-3.66, -2.09, 24.89], [-5.46, -3.14, 26.36], [-5.45, -1.03, 27.8], [-1.82, -11.53, 7.28], [-7.27, -0.01, 8.71], [-3.63, -10.49, 10.15], [-1.81, -11.53, 13.16], [-7.26, 0.0, 14.6], [-3.63, -10.48, 16.03], [-1.81, -11.53, 19.05], [-7.26, 0.0, 20.48], [-3.63, -10.48, 21.92], [-1.84, -11.52, 24.9], [-3.65, -12.56, 26.36], [-3.63, -10.47, 27.8], [-7.26, -8.39, 7.28], [1.81, -9.44, 8.71], [1.81, -7.34, 10.15], [-7.26, -8.38, 13.16], [1.81, -9.43, 14.6], [1.81, -7.33, 16.03], [-7.26, -8.38, 19.05], [1.81, -9.43, 20.48], [1.81, -7.33, 21.92], [-7.25, -8.37, 24.92], [1.8, -9.42, 26.32], [1.79, -7.34, 27.76], [-9.08, -5.25, 7.28], [-0.01, -6.3, 8.71], [-0.0, -4.2, 10.15], [-9.07, -5.24, 13.16], [0.0, -6.29, 14.6], [0.0, -4.19, 16.03], [-9.07, -5.24, 19.05], [0.0, -6.29, 20.48], [0.0, -4.19, 21.92], [-9.08, -5.22, 24.91], [-0.02, -6.28, 26.33], [-0.03, -4.18, 27.78], [-0.0, -2.1, 7.28], [-1.82, -3.16, 8.71], [-1.82, -1.06, 10.15], [0.0, -2.1, 13.16], [-1.81, -3.14, 14.6], [-1.81, -1.05, 16.03], [0.0, -2.1, 19.05], [-1.81, -3.14, 20.48], [-1.81, -1.05, 21.92], [0.0, -2.09, 24.9], [-1.83, -3.13, 26.31], [-1.84, -1.04, 27.75], [1.81, -11.53, 7.28], [-3.64, -0.01, 8.71], [-0.0, -10.49, 10.15], [1.81, -11.53, 13.16], [-3.63, 0.0, 14.6], [0.0, -10.48, 16.03], [1.81, -11.53, 19.05], [-3.63, 0.0, 20.48], [0.0, -10.48, 21.92], [1.81, -11.52, 24.89], [-0.01, -12.56, 26.32], [-0.01, -10.47, 27.76], [-5.45, -11.53, 7.28], [-0.01, -0.01, 8.71], [-7.26, -10.49, 10.15], [-5.44, -11.53, 13.16], [0.0, 0.0, 14.6], [-7.26, -10.48, 16.03], [-5.44, -11.53, 19.05], [0.0, 0.0, 20.48], [-7.26, -10.48, 21.92], [-5.45, -11.51, 24.93], [3.61, -12.57, 26.34], [-7.29, -10.47, 27.8], [-5.74, -6.88, 52.43], [-8.27, -7.12, 53.21], [-9.09, -6.04, 50.9], [-8.16, -3.53, 50.79], [-5.48, -7.26, 48.63], [-8.19, -7.26, 48.67], [-9.1, -6.01, 46.48], [-8.17, -3.5, 46.48], [-5.47, -7.27, 44.31], [-8.17, -7.27, 44.31], [-9.1, -6.01, 42.14], [-8.17, -3.5, 42.14], [-5.47, -7.27, 39.97], [-8.17, -7.27, 39.97], [-9.1, -6.01, 37.8], [-8.17, -3.5, 37.8], [-5.47, -7.26, 35.65], [-8.18, -7.27, 35.63], [-9.08, -6.04, 33.41], [-8.14, -3.53, 33.49], [-5.71, -6.9, 31.83], [-8.25, -7.1, 31.1], [-9.37, -1.85, 52.43], [-1.01, -2.09, 53.21], [-1.83, -1.01, 50.9], [2.73, -11.07, 50.79], [-9.11, -2.23, 48.63], [-0.93, -2.23, 48.67], [-1.84, -0.98, 46.48], [2.72, -11.05, 46.48], [-9.1, -2.24, 44.31], [-0.91, -2.24, 44.31], [-1.84, -0.98, 42.14], [2.72, -11.05, 42.14], [-9.1, -2.24, 39.97], [-0.91, -2.24, 39.97], [-1.84, -0.98, 37.8], [2.72, -11.05, 37.8], [-9.11, -2.23, 35.65], [-0.92, -2.23, 35.62], [-1.82, -1.01, 33.38], [2.74, -11.07, 33.48], [-9.34, -1.87, 31.83], [-0.99, -2.11, 31.08], [1.52, -9.4, 52.43], [-1.01, -9.63, 53.21], [-1.83, -8.56, 50.9], [-0.9, -6.04, 50.79], [1.78, -9.78, 48.63], [-0.93, -9.77, 48.67], [-1.84, -8.53, 46.48], [-0.91, -6.02, 46.48], [1.79, -9.78, 44.31], [-0.91, -9.79, 44.31], [-1.84, -8.53, 42.14], [-0.91, -6.02, 42.14], [1.79, -9.78, 39.97], [-0.91, -9.79, 39.97], [-1.84, -8.53, 37.8], [-0.91, -6.02, 37.8], [1.79, -9.79, 35.65], [-0.92, -9.78, 35.63], [-1.81, -8.56, 33.41], [-0.89, -6.05, 33.49], [1.53, -9.41, 31.82], [-1.02, -9.61, 31.07], [-2.11, -4.37, 52.43], [-4.64, -4.6, 53.21], [-5.46, -3.53, 50.9], [-4.53, -1.01, 50.79], [-1.85, -4.75, 48.63], [-4.56, -4.74, 48.67], [-5.47, -3.5, 46.48], [-4.54, -0.99, 46.48], [-1.84, -4.76, 44.31], [-4.54, -4.76, 44.31], [-5.47, -3.5, 42.14], [-4.54, -0.99, 42.14], [-1.84, -4.76, 39.97], [-4.54, -4.76, 39.97], [-5.47, -3.5, 37.8], [-4.54, -0.99, 37.8], [-1.84, -4.75, 35.65], [-4.55, -4.75, 35.62], [-5.45, -3.52, 33.41], [-4.52, -1.0, 33.47], [-2.1, -4.4, 31.82], [-4.65, -4.6, 31.08], [-2.11, -11.91, 52.43], [-4.64, -12.15, 53.21], [-5.46, -11.07, 50.9], [-4.53, -8.55, 50.79], [-1.85, -12.29, 48.63], [-4.56, -12.29, 48.67], [-5.47, -11.04, 46.48], [-4.54, -8.53, 46.48], [-1.84, -12.3, 44.31], [-4.54, -12.3, 44.31], [-5.47, -11.04, 42.14], [-4.54, -8.53, 42.14], [-1.84, -12.3, 39.97], [-4.54, -12.3, 39.97], [-5.47, -11.04, 37.8], [-4.54, -8.53, 37.8], [-1.84, -12.3, 35.64], [-4.55, -12.29, 35.62], [-5.45, -11.07, 33.39], [-4.51, -8.56, 33.49], [-2.1, -11.92, 31.8], [-4.65, -12.14, 31.07]], "largest_force_eV_per_A": 0.015}, "run_times": ["structure search with the learned potential PET-MAD and D3 (254 atoms): 379 s on 16 vCPUs (AMD EPYC).", "r²SCAN+rVV10 potentials and edges of a bulk crystal in our DFT code, 2 runs (2 to 3 atoms): 5 to 8 s each on 16 vCPUs (AMD EPYC).", "HSE06 band edges of a bulk crystal in our DFT code, 2 runs (2 to 3 atoms): 8 to 15 s each on 16 vCPUs (AMD EPYC).", "r²SCAN+rVV10 relaxation of a slab in our DFT code, 3 runs (110 to 254 atoms): 56 to 798 s each on 16 vCPUs (AMD EPYC).", "r²SCAN+rVV10 single point of a slab in our DFT code, 3 runs (110 to 254 atoms): 46 to 443 s each on 16 vCPUs (AMD EPYC)."]}